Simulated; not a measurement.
{"material": "P-3m1 Ge₂Sb₂Te₅(0001) on P-3m1 La₂O₂Se(0001)", "family": "junctions of semiconductors and insulators", "design": {"substrate": "La2O2Se", "film": "Ge2Sb2Te5", "fit": 1}, "method": "One abrupt interface between two stoichiometric slabs in vacuum, at 0 K, with the film strained to the substrate. Indices are on the axes of each space group's standard setting. Each crystal was relaxed beforehand in r²SCAN+rVV10 in VASP. The learned potential PET-MAD ranked its faces and endings, and with D3 chose the arrangement, and but for magnetic metals and some other magnets set the film's thinning and inner displacements and each slab's far face, which DFT holds as they are. r²SCAN+rVV10 in our DFT code (PAW, 480 eV, dipole correction) relaxed up to 6 Å on each side of the interface, and the same atoms of each slab alone, for up to three pairs of endings. The values are those of the pair with the highest work of separation less the cost of its two cuts, which is the potential's less what the bare slabs gain in DFT. Band edges are those of the unstrained bulk crystals in HSE06, plus any spin–orbit shift from r²SCAN in VASP, lined up by the atoms' potentials in each slab's middle, and followed to the interface along any field there.", "check_against_measurements": {"summary": "The valence offsets were compared with published measurements on 103 pairs, whatever face was measured, and the conduction offsets on 40, many of them derived from measured gaps. They were 0.91 and 0.93 eV off (root mean square). Half of the valence offsets were within 0.38 eV, but 19 missed by over 1 eV, and the worst by 3.9 eV. Sorted afterwards, those with a face that is said to be made neutral by a partly filled plane, or with a warning of a field, did no better than predicting no change, and those with a gap of over 6 eV were about 1.2 eV off. The work and the dipole are unchecked. About a fifth of the library was added after this comparison: most of its magnets, ordered alloys and semimetals, every crystal of over 24 atoms, and those with Pr, Nd or a noble gas.", "properties": {"valence offset": {"bar": "missed, with a mean error in a change of 0.92 eV, against a bar of 0.35 and 1.76 for predicting no change", "least_change_taken_as_resolved": "0.95 eV"}, "conduction offset": {"bar": "missed, with a mean error in a change of 0.70 eV, against a bar of 0.35 and 1.42 for predicting no change", "least_change_taken_as_resolved": "0.95 eV"}}}, "warnings": ["Spin–orbit coupling may close or invert Ge₂Sb₂Te₅'s gap, which these edges don't allow for, so they may be out by a few tenths of an eV.", "Ge₂Sb₂Te₅ is a small ordered cell, which stands for a crystal whose mixed atoms are usually disordered. Its gap and band edges may differ from a random one's by a few tenths of an eV.", "Nothing tests how far the two crystals would react in time, or whether this interface could be grown. Other faces, endings or oxygen contents can give very different values."], "substrate": {"formula": "La2O2Se", "space_group": "P-3m1", "lattice_lengths_A": [4.074, 4.074, 7.153], "face": "(0001)", "cells_in_the_ending": 1, "outer_planes_before_relaxing": "O, La at 0.6 Å, Se at 2.7 Å", "on_the_relaxed_bare_face": "each element's outermost atom lies at a depth of 0.0 Å for O, 0.6 Å for La and 2.6 Å for Se", "hse06_gap_eV": 3.26, "r2scan_rvv10_gap_without_spin_orbit_coupling_eV": 2.71, "spin_orbit_coupling_included": true, "bare_ionisation_energy_eV": 4.81, "bare_electron_affinity_eV": 1.55}, "film": {"formula": "Ge2Sb2Te5", "space_group": "P-3m1", "lattice_lengths_A": [4.243, 4.243, 17.33], "face": "(0001)", "cells_in_the_ending": 1, "outer_planes_before_relaxing": "Te, Sb at 1.7 Å", "on_the_relaxed_bare_face": "each element's outermost atom lies at a depth of 0.0 Å for Te, 1.8 Å for Sb and 5.6 Å for Ge", "note": "The lattice lengths are the unstrained crystal's, and the bare levels the strained film's.", "hse06_gap_eV": 0.33, "r2scan_rvv10_gap_without_spin_orbit_coupling_eV": 0.37, "spin_orbit_coupling_included": true, "bare_ionisation_energy_eV": 4.47, "bare_electron_affinity_eV": 4.13}, "fit": "1 cell of Ge₂Sb₂Te₅(0001) on 1 of La₂O₂Se(0001), with [1-210] along [11-20], in 14.4 Å² and 33 atoms; the film is strained by −4.0% and −4.0% in the plane and +4.0% along its normal", "values": {"valence_offset_eV": 0.49, "conduction_offset_eV": -2.44, "work_of_separation_J_per_m2": 0.42, "shortest_distance_across_A": 3.53, "interface_dipole_eV": 0.15, "alignment": "straddling (type I), with the lower conduction edge in Ge₂Sb₂Te₅ and the higher valence edge in Ge₂Sb₂Te₅"}, "standard_errors": {}, "definitions": {"valence_offset_eV": "The film's valence edge less the substrate's.", "conduction_offset_eV": "The film's conduction edge less the substrate's.", "work_of_separation_J_per_m2": "The energy to part the interface into two relaxed slabs, with the film still strained.", "shortest_distance_across_A": "The shortest distance between an atom of the substrate and one of the film.", "interface_dipole_eV": "How far joining raises the film's levels against the substrate's, from where a common vacuum level puts them."}, "search": ["the learned potential PET-MAD, with D3's dispersion, relaxed 32 placings, and has a work of separation of 0.52 J/m² for this one", "La₂O₂Se ends, before relaxing and in one cell of its face, in O, La at 0.6 Å, Se at 2.7 Å", "Ge₂Sb₂Te₅ ends, before relaxing and in one cell of its face, in Te, Sb at 1.7 Å"], "other_endings": [], "bonding": "shortest distance across 3.53 Å (Te–O, the film's atom first); contacts within 1.17 times their covalent radii and 0.7 Å of both atoms' shortest: Te–La 20.9 per nm² at 3.94–3.95 Å", "structure": {"cell_A": [[4.074, 0.0, 0.0], [-2.037, 3.528, 0.0], [0.0, 0.0, 69.12]], "symbols": "O La Se La O O La Se La O O La Se La O Te Sb Te Ge Te Ge Te Sb Te Te Sb Te Ge Te Ge Te Sb Te", "substrate_atoms": 15, "positions_from_the_learned_potential_A": [[-0.0, 2.35, 7.09], [2.03, 1.18, 7.64], [-0.0, 0.0, 9.72], [-0.0, 2.35, 11.79], [2.04, 1.18, 12.42], [-0.0, 2.35, 14.19], [2.04, 1.18, 14.82], [0.0, 0.0, 16.88], [-0.0, 2.35, 18.94], [2.04, 1.18, 19.57], [-0.0, 2.35, 21.34], [2.03, 1.18, 21.99], [4.07, 0.0, 24.01], [-0.0, 2.34, 26.13], [2.04, 1.17, 26.55], [2.01, 1.18, 62.03], [-0.03, 2.36, 60.25], [2.01, 3.53, 58.14], [2.01, 1.17, 56.42], [-0.03, 2.35, 54.64], [2.01, 3.52, 52.86], [2.01, 1.17, 51.13], [-0.03, 2.35, 49.02], [2.01, 3.52, 47.24], [2.01, 1.17, 44.0], [-0.02, 2.35, 42.23], [2.01, 3.52, 40.11], [2.01, 1.17, 38.39], [-0.03, 2.35, 36.61], [2.01, 3.52, 34.82], [2.01, 1.17, 33.08], [-0.02, 2.35, 31.01], [2.01, 3.52, 29.2]], "relaxed_positions_A": [[-0.0, 2.35, 7.09], [2.03, 1.18, 7.64], [-0.0, 0.0, 9.72], [0.0, 2.35, 11.79], [2.04, 1.18, 12.42], [0.0, 2.35, 14.19], [2.04, 1.18, 14.82], [0.0, 0.0, 16.88], [0.0, 2.35, 18.94], [2.04, 1.18, 19.57], [0.0, 2.35, 21.34], [2.04, 1.18, 21.97], [4.07, -0.0, 24.03], [-0.0, 2.35, 26.09], [2.03, 1.18, 26.61], [2.02, 1.18, 62.05], [-0.01, 2.36, 60.27], [2.02, 3.53, 58.16], [2.03, 1.17, 56.44], [-0.02, 2.35, 54.66], [2.03, 3.52, 52.88], [2.02, 1.17, 51.15], [-0.01, 2.35, 49.04], [2.02, 3.52, 47.26], [2.02, 1.17, 44.02], [-0.01, 2.35, 42.25], [2.02, 3.52, 40.13], [2.03, 1.17, 38.41], [-0.02, 2.35, 36.63], [2.03, 3.52, 34.84], [2.02, 1.18, 33.12], [-0.01, 2.34, 31.03], [2.02, 3.53, 29.25]], "largest_force_eV_per_A": 0.026}, "run_times": ["structure search with the learned potential PET-MAD and D3 (33 atoms): 60 s on 16 vCPUs (AMD EPYC).", "r²SCAN+rVV10 potentials and edges of a bulk crystal in our DFT code, 2 runs (5 to 9 atoms): 5 to 9 s each on 16 vCPUs (AMD EPYC).", "HSE06 band edges of a bulk crystal in our DFT code, 2 runs (5 to 9 atoms): 7 to 17 s each on 16 vCPUs (AMD EPYC).", "r²SCAN+rVV10 relaxation of a slab in our DFT code, 3 runs (15 to 33 atoms): 20 to 334 s each on 16 vCPUs (AMD EPYC, Intel Xeon).", "r²SCAN+rVV10 single point of a slab in our DFT code, 3 runs (15 to 33 atoms): 8 to 88 s each on 16 vCPUs (AMD EPYC, Intel Xeon)."]}